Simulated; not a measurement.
{"series": "Interstitials at the coherent twin boundary on (1 1 1) in zinc-blende GaSb", "what_changes": "the guest", "about": "These values are gathered from the members' own records, and the series may have further members that aren't given here. A pair of members is compared in the methods that have both. The methods disagree on it if two put it in opposite orders, each by more than any stated margin, and it's otherwise too close to tell if one is within that margin. Signs are counted likewise. A percentage is null where the mean size is within the margin. Agreement between methods doesn't show that they're right.", "quantities": [{"quantity": "the segregation energy on the lowest site found in the fault's own layers, in eV", "methods_and_checks": [{"for": ["interstitial H, at a charge of +1", "interstitial Li, at a charge of +1", "interstitial Na, at a charge of +1", "interstitial Cu, at a charge of +1"], "about": "Each energy is against a site far from the fault, and is negative where the fault binds the guest. The fault is polar: in r²SCAN an electron's potential energy steps by −0.009 eV across it, as the height rises towards the cation face. So a positive guest lies 0.009 eV higher anywhere above the fault, until free carriers screen the step. Its energies are shifted to count from the crystal on the other side, with the repeated cell's own field taken out. Every method takes r²SCAN's step, so they agree more than they otherwise would. r²SCAN relaxed a member in the DFT code, with plane waves and PAW, and any other functional is a single point on that structure, scaled to its own volume but for HSE06 and TASK. No segregation energy has been checked against a measurement."}, {"for": ["interstitial He, neutral"], "about": "Each energy is against a site far from the fault, and is negative where the fault binds the guest. r²SCAN relaxed a member in the DFT code, with plane waves and PAW, and any other functional is a single point on that structure, scaled to its own volume but for HSE06 and TASK. No segregation energy has been checked against a measurement."}], "members": [{"member": "interstitial H, at a charge of +1", "r2SCAN": -0.06, "HSE06": -0.05, "PBEsol": -0.065}, {"member": "interstitial He, neutral", "r2SCAN": -0.138, "HSE06": -0.132, "PBEsol": -0.124}, {"member": "interstitial Li, at a charge of +1", "r2SCAN": -0.012, "HSE06": -0.01, "PBEsol": -0.012}, {"member": "interstitial Na, at a charge of +1", "r2SCAN": -0.234, "HSE06": -0.235, "PBEsol": -0.236}, {"member": "interstitial Cu, at a charge of +1", "r2SCAN": -0.053, "HSE06": -0.03, "PBEsol": -0.059}], "agreement": {"margin": 0.01, "all methods": {"on_each_member's_sign": {"agree": 4, "disagree": 0, "too_close_to_tell": 1}, "on_each_pair's_order": {"agree": 9, "disagree": 0, "too_close_to_tell": 1}}, "HSE06 against r2SCAN": {"on_each_member's_sign": {"agree": 4, "disagree": 0, "too_close_to_tell": 1}, "on_each_pair's_order": {"agree": 9, "disagree": 0, "too_close_to_tell": 1}, "mean_difference": 0.008, "mean_absolute_difference_as_percent_of_the_mean_size": 8.5, "mean_absolute_difference_in_changes_between_members_as_percent_of_their_mean_size": 10.6}, "PBEsol against r2SCAN": {"on_each_member's_sign": {"agree": 5, "disagree": 0}, "on_each_pair's_order": {"agree": 9, "disagree": 0, "too_close_to_tell": 1}, "mean_difference": 0.0002, "mean_absolute_difference_as_percent_of_the_mean_size": 5.4, "mean_absolute_difference_in_changes_between_members_as_percent_of_their_mean_size": 8.5}}}]}